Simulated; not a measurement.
{"material": "I4₁md TaP(101) on I4₁/amd TiO₂(101)", "family": "metals on semiconductors and insulators", "design": {"substrate": "TiO2 I4_1/amd", "film": "TaP", "fit": 1}, "method": "One abrupt interface between two stoichiometric slabs in vacuum, at 0 K, with the film strained to the substrate. Indices are on the axes of each space group's standard setting. Each crystal was relaxed beforehand in r²SCAN+rVV10 in VASP. The learned potential PET-MAD ranked its faces and endings, and with D3 chose the arrangement, and but for magnetic metals and some other magnets set the film's thinning and inner displacements and each slab's far face, which DFT holds as they are. r²SCAN+rVV10 in our DFT code (PAW, 480 eV, dipole correction) relaxed up to 6 Å on each side of the interface, and the same atoms of each slab alone, for up to three pairs of endings. The values are those of the pair with the highest work of separation less the cost of its two cuts, which is the potential's less what the bare slabs gain in DFT. Band edges are those of the unstrained bulk crystals in HSE06, plus any spin–orbit shift from r²SCAN in VASP, lined up by the atoms' potentials in each slab's middle, and followed to the interface along any field there.", "check_against_measurements": {"summary": "The barriers were compared with published measurements on 249 pairs, whatever face was measured and with a pair's two barriers related by its measured gap, and were 0.45 eV off for electrons and 0.53 for holes (root mean square), with the largest misses on wide gaps. Their differences between two substrates under one metal beat predicting none, though for electrons only narrowly without the gaps of over 5 eV, but those between two metals on one substrate didn't: they were 0.44 eV off against 0.38, though 70% of those measured at 0.2 eV or more had the right sign. The works were compared with those of 62 pairs, mostly from liquid drops on ceramics or glass and then raised by 28% (the median by which the solid metals' calculated surface energies exceed their liquids' measured surface tensions), and were 0.76 J/m² too high on average, most of all on nitrides, SiC and diamond, and their differences were worse than predicting none (1.04 against 0.54 J/m²). The dipole is unchecked. Where two metals' barriers were calculated to differ by 0.65 eV or more, the measured difference was typically a third of that, so a ranking of metals is the calculation's, and may not hold in real contacts. The 25 electron barriers that were calculated at 0.6 eV or less, with 1.5 eV or more for holes, were 0.5 eV too low on average. About a fifth of the library was added after this comparison: most of its magnets, ordered alloys and semimetals, every crystal of over 24 atoms, and those with Pr, Nd or a noble gas. Eleven electron barriers with those metals, seven of them Cr's, were then 0.77 eV off, or 0.43 without Cr on BN, which was 2.2 eV too low. Three more were stopped unfinished.", "properties": {"electron barrier": {"bar": "missed, with an error in a change of substrate of 0.63 eV, against a bar of 0.40 and 1.31 for predicting no change", "least_change_taken_as_resolved": "0.65 eV"}, "hole barrier": {"bar": "missed, with an error in a change of substrate of 0.80 eV, against a bar of 0.40 and 1.71 for predicting no change", "least_change_taken_as_resolved": "0.8 eV"}}, "failed": {"a barrier's change between two metals on one substrate": "an error of 0.44 eV, against a bar of 0.40 and 0.38 for predicting no change", "work of separation": "an error in a change of 1.04 J/m², against a bar of 0.45 and 0.54 for predicting no change"}}, "known_limit": "Against measurements of liquid metals on crystals with a gap, this method's works of separation did worse than predicting no change. They are those of ideal, clean faces, and can be many times the measured ones, above all on diamond, SiC and nitrides. Our DFT code often warns that a k-mesh, which is shifted off Γ, lacks the crystal's symmetry. For 107 bulk crystals with that warning, the HSE06 gaps were within 0.1 eV of VASP's. Its effect on the slabs is untested.", "warnings": ["Nothing tests how far the two crystals would react in time, or whether this interface could be grown. Other faces, endings or oxygen contents can give very different values."], "caution": "Some of these results are doubtful; see the notes after them.", "substrate": {"formula": "TiO2", "space_group": "I4_1/amd", "lattice_lengths_A": [3.785, 3.785, 9.516], "face": "(101)", "cells_in_the_ending": 1, "outer_planes_before_relaxing": "O, TiO at 0.8 Å, TiO at 1.5 Å, O at 2.3 Å", "on_the_relaxed_bare_face": "each element's outermost atom lies at a depth of 0.0 Å for O and 0.8 Å for Ti", "hse06_gap_eV": 3.59, "r2scan_rvv10_gap_without_spin_orbit_coupling_eV": 2.48, "spin_orbit_coupling_included": false, "bare_ionisation_energy_eV": 8.53, "bare_electron_affinity_eV": 4.94}, "film": {"formula": "TaP", "space_group": "I4_1md", "lattice_lengths_A": [3.318, 3.318, 11.35], "face": "(101)", "cells_in_the_ending": 1, "outer_planes_before_relaxing": "P, Ta at 0.5 Å, Ta at 1.3 Å, P at 2.4 Å", "on_the_relaxed_bare_face": "each element's outermost atom lies at a depth of 0.0 Å for P and 0.6 Å for Ta", "note": "The lattice lengths are the unstrained crystal's, and the bare levels the strained film's.", "bare_work_function_eV": 4.61}, "fit": "3 cells of TaP(101) on 3 of TiO₂(101), with [13-1] along [1-3-1], in 58.2 Å² and 156 atoms; the film is strained by +2.9% and −4.0% in the plane and +0.4% along its normal", "values": {"electron_barrier_eV": 0.23, "hole_barrier_eV": 3.37, "work_of_separation_J_per_m2": 1.06, "shortest_distance_across_A": 1.65, "interface_dipole_eV": -0.56}, "standard_errors": {"electron_barrier_eV": 0.2, "hole_barrier_eV": 0.2, "interface_dipole_eV": 0.2}, "definitions": {"electron_barrier_eV": "The substrate's conduction edge less the Fermi level.", "hole_barrier_eV": "The Fermi level less the substrate's valence edge.", "work_of_separation_J_per_m2": "The energy to part the interface into two relaxed slabs, with the film still strained.", "shortest_distance_across_A": "The shortest distance between an atom of the substrate and one of the film.", "interface_dipole_eV": "How far joining raises the film's levels against the substrate's, from where a common vacuum level puts them.", "standard_errors": "Rough allowances for tied endings, a field in a slab, charge in r²SCAN's bands or a semimetal's gap on the k-mesh. They aren't statistical, and leave out the method's own error."}, "search": ["the learned potential PET-MAD, with D3's dispersion, relaxed 32 placings of 2 pairs of endings, and has a work of separation of 1.13 J/m² for this one", "TiO₂ ends, before relaxing and in one cell of its face, in O, TiO at 0.8 Å, TiO at 1.5 Å, O at 2.3 Å", "TaP ends, before relaxing and in one cell of its face, in P, Ta at 0.5 Å, Ta at 1.3 Å, P at 2.4 Å"], "other_endings": ["in the same DFT with TaP ending in P, P at 0.8 Å, Ta at 1.3 Å, Ta at 2.1 Å, which ranks 0.58 J/m² behind: electron barrier 0.30 eV, hole barrier 3.29 eV, dipole +0.46 eV and work of separation 0.68 J/m², with a bare work function of 5.70 eV for TaP and P–O nearest across (its joined cell's furthest atom, of P, moved 0.19 Å; less sure, for charge in r²SCAN's own bands)"], "bonding": "shortest distance across 1.65 Å (P–O, the film's atom first); contacts within 1.17 times their covalent radii and 0.7 Å of both atoms' shortest: P–O 1.7 per nm² at 1.65 Å, Ta–O 6.9 per nm² at 1.96–2.47 Å, P–Ti 5.2 per nm² at 2.55–3.01 Å", "structure": {"cell_A": [[-5.678, -5.121, 0.0], [5.678, -5.121, 0.0], [0.0, 0.0, 46.08]], "symbols": "O Ti O O Ti O O Ti O O Ti O O Ti O O Ti O O Ti O O Ti O O Ti O O Ti O O Ti O O Ti O O Ti O O Ti O O Ti O O Ti O O Ti O O Ti O O Ti O O Ti O O Ti O O Ti O O Ti O O Ti O O Ti O O Ti O O Ti O O Ti O O Ti O O Ti O O Ti O O Ti O O Ti O O Ti O O Ti O O Ti O P Ta Ta P P Ta Ta P P Ta Ta P P Ta Ta P P Ta Ta P P Ta Ta P P Ta Ta P P Ta Ta P P Ta Ta P P Ta Ta P P Ta Ta P P Ta Ta P", "substrate_atoms": 108, "positions_from_the_learned_potential_A": [[-1.9, -4.17, 6.5], [-1.9, -2.56, 7.35], [-0.0, -2.06, 7.13], [3.78, -5.73, 7.9], [-0.01, -0.23, 7.92], [-1.89, -3.5, 8.86], [-0.0, -0.62, 9.96], [-1.89, -3.98, 10.76], [0.0, -3.58, 10.88], [-1.89, -2.1, 11.44], [-0.0, -1.74, 11.59], [-1.89, -5.01, 12.32], [-0.0, -2.07, 13.49], [-0.0, -0.22, 14.22], [-0.0, -4.98, 14.37], [-1.89, -3.5, 14.96], [-0.0, -3.13, 15.1], [-0.0, -1.29, 15.84], [-0.0, -3.47, 17.01], [-0.0, -1.62, 17.74], [3.79, -6.38, 17.89], [-1.89, -4.9, 18.47], [-0.0, -4.53, 18.62], [-0.0, -2.69, 19.35], [-0.0, -4.87, 20.53], [-0.0, -3.02, 21.26], [-1.91, -2.68, 21.46], [0.01, -1.18, 21.89], [3.82, -5.93, 22.13], [-0.02, -4.08, 22.83], [4.01, -6.25, 24.07], [-0.06, -4.53, 24.65], [-1.79, -3.87, 24.88], [0.07, -2.41, 26.08], [-1.85, -2.08, 25.77], [3.81, -5.44, 26.45], [1.89, -4.17, 6.5], [1.89, -2.56, 7.35], [-1.89, -7.18, 7.13], [-3.79, -5.73, 7.9], [-1.9, -5.35, 7.92], [1.89, -3.5, 8.86], [-1.89, -5.74, 9.96], [1.9, -3.98, 10.76], [3.79, -3.58, 10.88], [1.89, -2.1, 11.44], [-1.89, -6.86, 11.59], [1.89, -5.01, 12.32], [-1.89, -7.19, 13.49], [-1.89, -5.34, 14.22], [3.79, -4.98, 14.37], [1.89, -3.5, 14.96], [-1.89, -8.26, 15.1], [-1.89, -6.41, 15.84], [3.79, -3.47, 17.01], [-1.89, -6.74, 17.74], [-3.79, -6.38, 17.89], [1.89, -4.9, 18.47], [3.79, -4.53, 18.62], [-1.89, -7.81, 19.35], [3.79, -4.87, 20.53], [-1.89, -8.14, 21.26], [1.9, -2.71, 21.47], [-1.91, -6.3, 21.98], [-3.8, -5.95, 22.15], [3.92, -4.1, 22.88], [-3.94, -6.26, 24.07], [3.62, -4.49, 24.76], [1.83, -4.03, 24.76], [-1.71, -7.86, 25.35], [2.02, -2.26, 25.67], [-2.98, -5.61, 26.19], [-0.0, -9.29, 6.5], [-0.0, -7.68, 7.35], [1.89, -7.18, 7.13], [-0.0, -5.73, 7.9], [1.88, -5.35, 7.92], [-0.0, -8.62, 8.86], [1.89, -5.74, 9.96], [0.0, -9.1, 10.76], [-3.79, -3.58, 10.88], [-0.0, -7.22, 11.44], [1.89, -6.86, 11.59], [-0.0, -10.13, 12.32], [1.89, -7.19, 13.49], [1.89, -5.34, 14.22], [-3.79, -4.98, 14.37], [-0.0, -8.62, 14.96], [1.89, -8.26, 15.1], [1.89, -6.41, 15.84], [-3.79, -3.47, 17.01], [1.89, -6.74, 17.74], [-0.0, -6.38, 17.89], [-0.0, -10.02, 18.47], [-3.79, -4.53, 18.62], [1.89, -7.81, 19.35], [-3.79, -4.87, 20.53], [1.89, -8.14, 21.26], [0.01, -7.75, 21.38], [1.91, -6.29, 22.05], [0.01, -5.94, 22.05], [-3.87, -4.12, 22.89], [-0.15, -6.23, 24.0], [-3.66, -4.35, 24.76], [0.44, -9.25, 26.0], [1.88, -7.54, 24.95], [0.15, -7.32, 25.66], [0.02, -5.51, 26.32], [-2.84, -5.65, 39.58], [0.79, -3.94, 38.35], [-2.42, -3.94, 37.73], [-0.61, -5.65, 37.21], [-3.65, -5.65, 36.32], [-0.24, -3.94, 35.29], [-3.28, -3.94, 34.51], [-1.53, -5.64, 33.95], [-4.58, -5.65, 33.18], [-1.16, -3.93, 32.11], [-4.2, -3.95, 31.32], [-2.44, -5.66, 30.79], [0.17, -3.93, 30.0], [-2.08, -3.91, 29.03], [0.5, -5.66, 28.22], [-3.38, -5.66, 27.78], [2.83, -3.95, 39.58], [0.79, -7.35, 38.35], [-2.42, -7.35, 37.73], [-0.61, -9.06, 37.21], [2.02, -3.94, 36.32], [-0.24, -7.35, 35.29], [2.4, -2.23, 34.51], [4.15, -3.94, 33.95], [1.1, -3.94, 33.18], [-1.16, -7.36, 32.11], [1.47, -2.23, 31.33], [3.23, -3.96, 30.76], [0.19, -7.39, 30.0], [-2.06, -7.38, 28.99], [0.49, -9.08, 28.12], [2.21, -3.85, 27.76], [2.83, -7.36, 39.58], [-4.89, -5.65, 38.35], [3.26, -5.65, 37.73], [-0.61, -2.23, 37.21], [2.02, -7.35, 36.32], [-0.24, -0.52, 35.29], [2.4, -5.65, 34.51], [-1.53, -2.23, 33.95], [1.1, -7.36, 33.18], [4.53, -5.64, 32.1], [1.47, -5.65, 31.32], [3.24, -7.32, 30.76], [0.16, -0.52, 29.96], [3.61, -5.62, 28.8], [0.46, -2.25, 28.18], [2.26, -7.42, 27.72]], "relaxed_positions_A": [[-1.9, -4.17, 6.5], [-1.9, -2.56, 7.35], [-0.0, -2.06, 7.13], [3.78, -5.73, 7.9], [-0.01, -0.23, 7.92], [-1.89, -3.5, 8.86], [-0.0, -0.62, 9.96], [-1.89, -3.98, 10.76], [0.0, -3.58, 10.88], [-1.89, -2.1, 11.44], [0.0, -1.74, 11.59], [-1.89, -5.01, 12.32], [0.0, -2.07, 13.49], [0.0, -0.22, 14.22], [0.0, -4.98, 14.37], [-1.89, -3.5, 14.96], [0.0, -3.13, 15.1], [0.0, -1.29, 15.84], [0.0, -3.47, 17.01], [0.0, -1.62, 17.74], [3.79, -6.38, 17.89], [-1.89, -4.9, 18.47], [0.0, -4.53, 18.62], [0.0, -2.69, 19.35], [0.0, -4.87, 20.53], [0.0, -3.02, 21.26], [-1.91, -2.66, 21.43], [0.01, -1.19, 21.92], [3.81, -5.93, 22.13], [-0.04, -4.07, 22.83], [3.99, -6.25, 24.08], [-0.04, -4.52, 24.65], [-1.78, -3.9, 24.93], [0.08, -2.4, 26.04], [-1.86, -2.07, 25.77], [3.88, -5.45, 26.46], [1.89, -4.17, 6.5], [1.89, -2.56, 7.35], [-1.89, -7.18, 7.13], [-3.79, -5.73, 7.9], [-1.9, -5.35, 7.92], [1.89, -3.5, 8.86], [-1.89, -5.74, 9.96], [1.9, -3.98, 10.76], [3.79, -3.58, 10.88], [1.89, -2.1, 11.44], [-1.89, -6.86, 11.59], [1.89, -5.01, 12.32], [-1.89, -7.19, 13.49], [-1.89, -5.34, 14.22], [3.79, -4.98, 14.37], [1.89, -3.5, 14.96], [-1.89, -8.26, 15.1], [-1.89, -6.41, 15.84], [3.79, -3.47, 17.01], [-1.89, -6.74, 17.74], [-3.79, -6.38, 17.89], [1.89, -4.9, 18.47], [3.79, -4.53, 18.62], [-1.89, -7.81, 19.35], [3.79, -4.87, 20.53], [-1.89, -8.14, 21.26], [1.9, -2.7, 21.46], [-1.91, -6.3, 21.99], [-3.8, -5.95, 22.16], [3.92, -4.1, 22.89], [-3.89, -6.25, 24.07], [3.62, -4.49, 24.77], [1.83, -4.04, 24.75], [-1.68, -7.88, 25.34], [1.99, -2.26, 25.69], [-3.02, -5.63, 26.24], [-0.0, -9.29, 6.5], [-0.0, -7.68, 7.35], [1.89, -7.18, 7.13], [-0.0, -5.73, 7.9], [1.88, -5.35, 7.92], [-0.0, -8.62, 8.86], [1.89, -5.74, 9.96], [0.0, -9.1, 10.76], [-3.79, -3.58, 10.88], [0.0, -7.22, 11.44], [1.89, -6.86, 11.59], [0.0, -10.13, 12.32], [1.89, -7.19, 13.49], [1.89, -5.34, 14.22], [-3.79, -4.98, 14.37], [0.0, -8.62, 14.96], [1.89, -8.26, 15.1], [1.89, -6.41, 15.84], [-3.79, -3.47, 17.01], [1.89, -6.74, 17.74], [0.0, -6.38, 17.89], [0.0, -10.02, 18.47], [-3.79, -4.53, 18.62], [1.89, -7.81, 19.35], [-3.79, -4.87, 20.53], [1.89, -8.14, 21.26], [0.01, -7.75, 21.38], [1.9, -6.29, 22.05], [-0.0, -5.94, 22.06], [-3.85, -4.11, 22.9], [-0.12, -6.23, 24.0], [-3.62, -4.35, 24.78], [0.51, -9.22, 26.06], [1.91, -7.55, 24.97], [0.14, -7.31, 25.65], [0.06, -5.51, 26.33], [-2.89, -5.64, 39.64], [0.74, -3.92, 38.41], [-2.47, -3.92, 37.79], [-0.66, -5.63, 37.27], [-3.7, -5.63, 36.38], [-0.29, -3.92, 35.35], [-3.33, -3.92, 34.57], [-1.57, -5.63, 34.01], [-4.63, -5.63, 33.24], [-1.19, -3.91, 32.16], [-4.24, -3.93, 31.38], [-2.49, -5.63, 30.86], [0.13, -3.92, 30.04], [-2.12, -3.92, 29.04], [0.47, -5.63, 28.24], [-3.47, -5.68, 27.82], [2.78, -3.93, 39.64], [0.74, -7.33, 38.41], [-2.47, -7.34, 37.79], [-0.66, -9.04, 37.27], [1.98, -3.92, 36.38], [-0.29, -7.33, 35.35], [2.35, -2.21, 34.57], [4.1, -3.92, 34.01], [1.05, -3.92, 33.24], [-1.19, -7.34, 32.16], [1.42, -2.21, 31.4], [3.18, -3.93, 30.83], [0.15, -7.35, 30.02], [-2.1, -7.34, 29.06], [0.47, -9.04, 28.13], [2.23, -3.81, 27.75], [2.78, -7.34, 39.64], [-4.94, -5.63, 38.41], [3.21, -5.63, 37.79], [-0.66, -2.21, 37.27], [1.98, -7.34, 36.38], [-0.29, -0.51, 35.35], [2.35, -5.63, 34.57], [-1.57, -2.21, 34.01], [1.05, -7.34, 33.24], [4.49, -5.63, 32.15], [1.43, -5.63, 31.38], [3.19, -7.32, 30.82], [0.12, -0.51, 29.99], [3.55, -5.6, 28.9], [0.43, -2.27, 28.2], [2.26, -7.39, 27.77]], "largest_force_eV_per_A": 0.059}, "notes_on_the_results": {"warnings": ["The Fermi level has reached r²SCAN's own conduction band, whose carriers hold it back, so the barriers are less sure. The edges are read just behind the relaxed atoms.", "TaP has few states at its Fermi level, which its faces, strain or doping can therefore move, and it's calculated without spin–orbit coupling.", "The joined cell has rearranged, moving an atom of O in TiO₂ by 1.2 Å, and another search could end elsewhere."]}, "run_times": ["structure search with the learned potential PET-MAD and D3 (156 atoms): 407 s on 16 vCPUs (AMD EPYC).", "r²SCAN+rVV10 potentials and edges of a bulk crystal in our DFT code (6 atoms): 7 s on 16 vCPUs (Intel Xeon).", "HSE06 band edges of a bulk crystal in our DFT code (6 atoms): 8 s on 16 vCPUs (AMD EPYC).", "r²SCAN+rVV10 relaxation of a slab in our DFT code, 5 runs (48 to 156 atoms): 41 to 327 s each on 16 vCPUs (AMD EPYC, Intel Xeon).", "r²SCAN+rVV10 single point of a slab in our DFT code, 3 runs (108 to 156 atoms): 259 to 587 s each on 60 vCPUs (AMD EPYC, Intel Xeon).", "r²SCAN+rVV10 single point of a slab in our DFT code, 2 runs (48 atoms): 48 to 189 s each on 16 vCPUs (AMD EPYC, Intel Xeon)."]}